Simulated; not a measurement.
{"property": "migration barrier, by several methods", "host": "InP", "host_structure": "zinc-blende", "defect": "interstitial K", "charge": 1, "unpaired_electrons": 0, "definition": "The highest point of the lowest path that was found on which the guest can travel without end in at least one direction, counted from the defect's lowest form (a form is a relaxed local minimum), at a fixed charge and spin. As for diffusion in equilibrium, the path needn't pass through that form, though a guest that starts there has to get out of it first. The guest may take a host atom's site while that atom stays beside it (within 3.3 Å for the lowest form, unless the path has a lower one, and about 4.7 Å on the way, or 0.3 Å more in the larger cell). It leaves out the energy to form the defect, and any trapping at others. That path is r²SCAN's, for travel in all three dimensions. Only this charge was tried. It needn't be the stable one at a given Fermi level.", "in_every_method": "The structures are r²SCAN's, in fixed supercells on the host's r²SCAN lattice, and the other methods' values are at those. A method shares the doubts of those that it builds on. There is no zero-point, thermal or spin–orbit term, and the two functionals have no added dispersion term. The values are for supercells with no spin polarisation, and a state with opposite moments on two parts of the defect can be lower. A charged cell has a uniform background, and no correction, which would nearly cancel in a barrier.", "check_against_measurements": "The measured barriers were of guests and vacancies, mostly in silicon, all under 2.1 eV, and none of a halogen. RPA+ and CCSD(T) came no nearer than r²SCAN. The search can miss a lower form or path, which no later method would mend, and a measured barrier can include trapping or be along a harder direction.", "methods": [{"method": "r²SCAN", "program": "dft", "how": "Plane-wave PAW DFT, on the host's r²SCAN lattice, with the supercell fixed and all atoms free. Forms were relaxed from many starts and joined by climbing-image elastic bands, in r²SCAN at 420 eV, in 64 sites with 2×2×2 k-points. The search then went on from its low forms and hops in 216 sites with one mean-value k-point. In all it took 44 relaxations and 15 bands in r²SCAN. r²SCAN's barrier is from single points on the deciding structures, at 520 eV with 2×2×2 k-points. Those runs were made earlier, and aren't among the times below.", "known_error": "It missed 20 measured barriers in covalent semiconductors by 0.11 eV on average (at worst 0.75 too low).", "barrier_eV": 1.29}, {"method": "HSE06", "program": "dft", "how": "r²SCAN's value, plus the change from r²SCAN to HSE06 in self-consistent single points, in 64 sites at 520 eV with 2×2×2 k-points.", "known_error": "It missed 20 measured barriers in covalent semiconductors by 0.14 eV on average (at worst 0.76 too low).", "barrier_eV": 1.29}, {"method": "RPA+ on r²SCAN's orbitals", "program": "dft", "how": "r²SCAN's value, plus the change from r²SCAN to exact exchange with random-phase correlation and a local short-range correction, evaluated once on r²SCAN's orbitals. That is for the whole cell of 64 sites at 500 eV, without the cores' correlation, at the one k-point (½, ½, 0).", "known_error": "It missed 19 measured barriers in covalent semiconductors by 0.11 eV on average (at worst 0.78 too low). Another k-point moved its change by up to 0.24 eV in a test with a small gap, and by 0.03 or less in four others.", "barrier_eV": 1.31, "each_run_with_its_scf": ["22.4 minutes on 32 vCPUs, with 20 GiB", "22.2 minutes on 32 vCPUs, with 20 GiB"]}, {"method": "RPA+ on HSE06's orbitals", "program": "dft", "how": "HSE06's value, plus the change from HSE06 to exact exchange with random-phase correlation and a local short-range correction, evaluated once on HSE06's orbitals. That is for the whole cell of 64 sites at 500 eV, without the cores' correlation, at the one k-point (½, ½, 0).", "known_error": "It missed 20 measured barriers in covalent semiconductors by 0.11 eV on average (at worst 0.77 too low). Other k-points moved its change by up to 0.05 eV in five hops in Si and Ge.", "barrier_eV": 1.31, "each_run_with_its_scf": ["24.8 minutes on 32 vCPUs, with 28 GiB", "26.7 minutes on 32 vCPUs, with 28 GiB"]}, {"method": "CCSD(T) embedded in RPA+", "program": "dft", "how": "The value in RPA+ on HSE06's orbitals, plus the change when coupled cluster with singles, doubles and perturbative triples replaces it for a region around the defect, in the same cell and at the same k-point. It keeps about 8 to 11 virtual natural orbitals for each occupied one, with an MP2 correction for more. The rest of the crystal stays in RPA+.", "known_error": "It missed 20 measured barriers in covalent semiconductors by 0.11 eV on average (at worst 0.73 too low). A larger region or more virtual orbitals moved it by up to 0.03 eV in five simple closed-shell hops.", "why_null": "It wasn't run, since a region of whole shells, with all the nearest neighbours of the atoms that change, would have over about 48 occupied orbitals, the limit that was set for these machines' memory.", "barrier_eV": null}], "structures": {"about": "r²SCAN's places in the smaller cell, in Å, of the atoms near the change, at the minimum and then at the saddle, where like atoms are paired by nearness. The saddle needn't lie beside the minimum, so the arrows needn't show a single hop, and an atom's periodic image may be nearer to the guest than the place that is shown.", "unit_cell_ang": [[5.907, 0.0, 0.0], [0.0, 5.907, 0.0], [0.0, 0.0, 5.907]], "supercell_ang": [[0.0, 0.0, 11.814], [11.814, 0.0, 0.0], [0.0, 11.814, 0.0]], "atoms": ["K 0.00 0.00 0.00 → -0.76 -0.76 0.76", "P 0.00 0.00 2.98 → 0.14 0.14 3.12", "P 0.00 -2.98 0.00 → 0.14 -3.12 -0.14", "P -2.98 0.00 0.00 → -3.12 0.14 -0.14", "In -1.65 -1.65 -1.65 → -1.62 -1.62 -1.80", "In 1.65 -1.65 1.65 → 1.80 -1.62 1.62", "In -1.65 1.65 1.65 → -1.62 1.80 1.62", "In 1.65 1.65 -1.65 → 1.44 1.44 -1.44", "P 2.98 0.00 0.00 → 2.97 -0.02 0.02", "P 0.00 0.00 -2.98 → -0.02 -0.02 -2.97", "P 0.00 2.98 0.00 → -0.02 2.97 0.02"]}, "run_times": ["r²SCAN single point, in the DFT code, 2 runs (65 atoms): 21 to 23 s each on 16 vCPUs (AMD EPYC).", "HSE06 single point, in the DFT code, 2 runs (65 atoms): 144 to 158 s each on 16 vCPUs (AMD EPYC).", "RPA+ single point on r²SCAN's orbitals, in the DFT code, 2 runs (65 atoms): 1,332 to 1,343 s each on 32 vCPUs (AMD EPYC).", "RPA+ single point on HSE06's orbitals, in the DFT code, 2 runs (65 atoms): 1,492 to 1,602 s each on 32 vCPUs (AMD EPYC)."]}